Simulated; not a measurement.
{"material": "Pmmn Cu₃Al(021) on Pnma BaCu₂S₂(100)", "family": "metals on semiconductors and insulators", "design": {"substrate": "BaCu2S2", "film": "Cu3Al", "fit": 1}, "method": "One abrupt interface between two stoichiometric slabs in vacuum, at 0 K, with the film strained to the substrate. Indices are on the axes of each space group's standard setting. Each crystal was relaxed beforehand in r²SCAN+rVV10 in VASP. The learned potential PET-MAD ranked its faces and endings, and with D3 chose the arrangement, and but for magnetic metals and some other magnets set the film's thinning and inner displacements and each slab's far face, which DFT holds as they are. r²SCAN+rVV10 in our DFT code (PAW, 480 eV, dipole correction) relaxed up to 6 Å on each side of the interface, and the same atoms of each slab alone, for up to three pairs of endings. The values are those of the pair with the highest work of separation less the cost of its two cuts, which is the potential's less what the bare slabs gain in DFT. Band edges are those of the unstrained bulk crystals in HSE06, plus any spin–orbit shift from r²SCAN in VASP, lined up by the atoms' potentials in each slab's middle, and followed to the interface along any field there.", "check_against_measurements": {"summary": "The barriers were compared with published measurements on 249 pairs, whatever face was measured and with a pair's two barriers related by its measured gap, and were 0.45 eV off for electrons and 0.53 for holes (root mean square), with the largest misses on wide gaps. Their differences between two substrates under one metal beat predicting none, though for electrons only narrowly without the gaps of over 5 eV, but those between two metals on one substrate didn't: they were 0.44 eV off against 0.38, though 70% of those measured at 0.2 eV or more had the right sign. The works were compared with those of 62 pairs, mostly from liquid drops on ceramics or glass and then raised by 28% (the median by which the solid metals' calculated surface energies exceed their liquids' measured surface tensions), and were 0.76 J/m² too high on average, most of all on nitrides, SiC and diamond, and their differences were worse than predicting none (1.04 against 0.54 J/m²). The dipole is unchecked. Where two metals' barriers were calculated to differ by 0.65 eV or more, the measured difference was typically a third of that, so a ranking of metals is the calculation's, and may not hold in real contacts. The 25 electron barriers that were calculated at 0.6 eV or less, with 1.5 eV or more for holes, were 0.5 eV too low on average. About a fifth of the library was added after this comparison: most of its magnets, ordered alloys and semimetals, every crystal of over 24 atoms, and those with Pr, Nd or a noble gas. Eleven electron barriers with those metals, seven of them Cr's, were then 0.77 eV off, or 0.43 without Cr on BN, which was 2.2 eV too low. Three more were stopped unfinished.", "properties": {"electron barrier": {"bar": "missed, with an error in a change of substrate of 0.63 eV, against a bar of 0.40 and 1.31 for predicting no change", "least_change_taken_as_resolved": "0.65 eV"}, "hole barrier": {"bar": "missed, with an error in a change of substrate of 0.80 eV, against a bar of 0.40 and 1.71 for predicting no change", "least_change_taken_as_resolved": "0.8 eV"}}, "failed": {"a barrier's change between two metals on one substrate": "an error of 0.44 eV, against a bar of 0.40 and 0.38 for predicting no change", "work of separation": "an error in a change of 1.04 J/m², against a bar of 0.45 and 0.54 for predicting no change"}}, "known_limit": "Against measurements of liquid metals on crystals with a gap, this method's works of separation did worse than predicting no change. They are those of ideal, clean faces, and can be many times the measured ones, above all on diamond, SiC and nitrides.", "warnings": ["Nothing tests how far the two crystals would react in time, or whether this interface could be grown. Other faces, endings or oxygen contents can give very different values."], "caution": "Some of these results are doubtful; see the notes after them.", "substrate": {"formula": "BaCu2S2", "space_group": "Pnma", "lattice_lengths_A": [9.189, 4.003, 10.32], "face": "(100)", "cells_in_the_ending": 1, "outer_planes_before_relaxing": "Cu₂, S at 0.6 Å, S at 0.9 Å, Cu₂ at 1.4 Å", "on_the_relaxed_bare_face": "each element's outermost atom lies at a depth of 0.0 Å for Cu, 0.3 Å for S and 2.9 Å for Ba", "hse06_gap_eV": 2.03, "r2scan_rvv10_gap_without_spin_orbit_coupling_eV": 1.29, "spin_orbit_coupling_included": true, "bare_ionisation_energy_eV": 5.31, "bare_electron_affinity_eV": 3.28}, "film": {"formula": "Cu3Al", "space_group": "Pmmn", "lattice_lengths_A": [4.175, 5.096, 4.498], "face": "(021)", "cells_in_the_ending": 1, "outer_planes_before_relaxing": "Cu₃Al, Cu₃Al at 0.7 Å, Cu₃Al at 2.2 Å, Cu₃Al at 2.9 Å", "on_the_relaxed_bare_face": "each element's outermost atom lies at a depth of 0.0 Å for Al and 0.0 Å for Cu", "note": "The lattice lengths are the unstrained crystal's, and the bare levels the strained film's.", "bare_work_function_eV": 4.7}, "fit": "1 cell of Cu₃Al(021) on 1 of BaCu₂S₂(100), with [100] along [010], in 41.3 Å² and 98 atoms; the film is strained by −0.2% and −4.1% in the plane and +1.9% along its normal", "values": {"electron_barrier_eV": 1.37, "hole_barrier_eV": 0.66, "work_of_separation_J_per_m2": 1.89, "shortest_distance_across_A": 2.31, "interface_dipole_eV": 0.05}, "standard_errors": {"electron_barrier_eV": 0.2, "hole_barrier_eV": 0.2, "interface_dipole_eV": 0.2}, "definitions": {"electron_barrier_eV": "The substrate's conduction edge less the Fermi level.", "hole_barrier_eV": "The Fermi level less the substrate's valence edge.", "work_of_separation_J_per_m2": "The energy to part the interface into two relaxed slabs, with the film still strained.", "shortest_distance_across_A": "The shortest distance between an atom of the substrate and one of the film.", "interface_dipole_eV": "How far joining raises the film's levels against the substrate's, from where a common vacuum level puts them.", "standard_errors": "Rough allowances for tied endings, a field in a slab, charge in r²SCAN's bands or a semimetal's gap on the k-mesh. They aren't statistical, and leave out the method's own error."}, "search": ["the learned potential PET-MAD, with D3's dispersion, relaxed 48 placings of 3 pairs of endings, and has a work of separation of 2.25 J/m² for this one", "BaCu₂S₂ ends, before relaxing and in one cell of its face, in Cu₂, S at 0.6 Å, S at 0.9 Å, Cu₂ at 1.4 Å", "Cu₃Al ends, before relaxing and in one cell of its face, in Cu₃Al, Cu₃Al at 0.7 Å, Cu₃Al at 2.2 Å, Cu₃Al at 2.9 Å"], "other_endings": ["in the same DFT with BaCu₂S₂ ending in Ba, S at 0.8 Å, Cu₂ at 1.6 Å, S at 2.0 Å (the cut goes through a plane of Ba₂, and leaves it partly filled, with Ba), which ranks 0.36 J/m² behind: electron barrier 1.60 eV, hole barrier 0.43 eV, dipole +1.66 eV and work of separation 1.54 J/m², with a bare ionisation energy of 3.46 eV for BaCu₂S₂ and Cu–S nearest across (its joined cell's furthest atom, of Cu, moved 2.06 Å; less sure, for charge in r²SCAN's own bands and a rearranged joined cell)", "in the same DFT with BaCu₂S₂ ending in S, Ba₂ at 0.9 Å, S at 1.7 Å, Cu₂ at 2.5 Å, which ranks 0.67 J/m² behind: electron barrier 1.25 eV, hole barrier 0.78 eV, dipole +1.70 eV and work of separation 1.23 J/m², with a bare ionisation energy of 3.78 eV for BaCu₂S₂ and Al–S nearest across (its joined cell's furthest atom, of Cu, moved 0.22 Å; less sure, for a field in a slab)"], "bonding": "shortest distance across 2.31 Å (Cu–S, the film's atom first); contacts within 1.17 times their covalent radii and 0.7 Å of both atoms' shortest: Cu–S 4.8 per nm² at 2.31–2.55 Å, Cu–Cu 19.4 per nm² at 2.43–2.89 Å, Al–Cu 9.7 per nm² at 2.53–2.64 Å", "structure": {"cell_A": [[4.003, 0.0, 0.0], [0.0, 10.32, 0.0], [0.0, 0.0, 50.4]], "symbols": "S Ba Ba S Cu Cu S S Cu Cu S Ba Ba S Cu Cu S S Cu Cu S Ba Ba S Cu Cu S S Cu Cu S Ba Ba S Cu Cu S S Cu Cu S Ba Ba S Cu Cu S S Cu Cu Cu Cu Al Cu Cu Al Cu Cu Cu Cu Al Cu Cu Al Cu Cu Cu Cu Al Cu Cu Al Cu Cu Cu Cu Al Cu Cu Al Cu Cu Cu Cu Al Cu Cu Al Cu Cu Cu Cu Al Cu Cu Al Cu Cu", "substrate_atoms": 50, "positions_from_the_learned_potential_A": [[3.0, 4.75, 7.53], [1.0, 6.8, 8.22], [3.0, 1.93, 8.55], [1.0, 9.92, 9.09], [2.99, 4.75, 9.84], [3.0, 9.12, 9.99], [1.0, 3.42, 10.52], [3.0, 6.9, 10.8], [1.0, 1.11, 11.13], [0.99, 5.64, 11.4], [3.0, 0.4, 12.07], [1.0, 8.5, 12.81], [3.0, 3.33, 13.0], [1.0, 5.58, 13.77], [3.0, 0.45, 14.46], [3.0, 6.32, 14.7], [1.0, 1.73, 15.03], [3.0, 8.59, 15.39], [1.0, 4.0, 15.72], [1.0, 9.87, 15.97], [3.0, 4.74, 16.66], [1.0, 6.99, 17.42], [3.0, 1.83, 17.6], [1.0, 9.9, 18.36], [3.0, 4.71, 19.05], [3.0, 9.16, 19.29], [1.0, 3.43, 19.63], [3.0, 6.89, 19.98], [1.0, 1.16, 20.32], [1.0, 5.61, 20.56], [3.0, 0.42, 21.25], [1.0, 8.49, 22.01], [3.0, 3.33, 22.19], [1.0, 5.58, 22.96], [3.0, 0.45, 23.65], [3.0, 6.32, 23.89], [1.0, 1.73, 24.22], [3.0, 8.59, 24.58], [1.0, 3.94, 24.97], [1.0, 9.86, 25.16], [3.0, 4.73, 25.84], [1.0, 6.95, 26.52], [3.0, 1.8, 26.74], [1.0, 9.86, 27.57], [3.01, 4.49, 28.53], [3.0, 9.47, 28.79], [1.01, 3.26, 28.7], [3.0, 6.9, 28.97], [1.0, 0.83, 29.49], [1.0, 5.75, 29.62], [1.0, 0.41, 42.84], [1.0, 8.16, 42.83], [1.0, 5.6, 42.87], [1.0, 3.03, 42.8], [3.0, 4.31, 42.18], [3.0, 1.73, 42.27], [3.0, 9.45, 42.19], [3.0, 6.89, 42.18], [1.0, 4.3, 40.63], [1.0, 1.72, 40.64], [1.0, 9.45, 40.67], [1.0, 6.88, 40.62], [3.0, 8.17, 39.91], [3.0, 5.6, 39.92], [3.0, 3.0, 39.93], [3.0, 0.44, 39.94], [1.0, 8.17, 38.43], [1.0, 5.58, 38.41], [1.0, 3.0, 38.43], [1.0, 0.42, 38.43], [3.0, 1.7, 37.7], [3.0, 9.45, 37.69], [3.0, 6.86, 37.7], [3.0, 4.28, 37.69], [1.0, 1.74, 36.2], [1.0, 9.48, 36.19], [1.0, 6.89, 36.2], [1.0, 4.32, 36.18], [3.0, 5.59, 35.47], [3.0, 3.02, 35.44], [3.0, 0.43, 35.44], [3.0, 8.19, 35.44], [1.0, 5.56, 33.99], [1.0, 3.0, 33.96], [1.0, 0.42, 33.95], [1.0, 8.2, 33.96], [3.0, 9.45, 33.15], [3.0, 6.89, 33.26], [3.0, 4.28, 33.2], [3.0, 1.73, 33.16], [1.0, 9.47, 31.64], [1.0, 6.89, 31.83], [1.0, 4.29, 31.74], [1.0, 1.74, 31.73], [3.0, 3.01, 30.77], [3.0, 0.42, 30.94], [3.0, 8.15, 30.96], [3.0, 5.57, 31.05]], "relaxed_positions_A": [[3.0, 4.75, 7.53], [1.0, 6.8, 8.22], [3.0, 1.93, 8.55], [1.0, 9.92, 9.09], [2.99, 4.75, 9.84], [3.0, 9.12, 9.99], [1.0, 3.42, 10.52], [3.0, 6.9, 10.8], [1.0, 1.11, 11.13], [0.99, 5.64, 11.4], [3.0, 0.4, 12.07], [1.0, 8.5, 12.81], [3.0, 3.33, 13.0], [1.0, 5.58, 13.77], [3.0, 0.45, 14.46], [3.0, 6.32, 14.7], [1.0, 1.73, 15.03], [3.0, 8.59, 15.39], [1.0, 4.0, 15.72], [1.0, 9.87, 15.97], [3.0, 4.74, 16.66], [1.0, 6.99, 17.42], [3.0, 1.83, 17.6], [1.0, 9.9, 18.36], [3.0, 4.71, 19.05], [3.0, 9.16, 19.29], [1.0, 3.43, 19.63], [3.0, 6.89, 19.98], [1.0, 1.16, 20.32], [1.0, 5.61, 20.56], [3.0, 0.42, 21.25], [1.0, 8.49, 22.01], [3.0, 3.33, 22.19], [1.0, 5.58, 22.96], [3.0, 0.45, 23.65], [3.0, 6.32, 23.89], [1.0, 1.73, 24.22], [3.0, 8.59, 24.58], [1.0, 3.97, 24.89], [1.0, 9.85, 25.17], [3.0, 4.75, 25.72], [1.0, 6.91, 26.55], [3.0, 1.86, 26.72], [1.0, 9.88, 27.66], [3.0, 4.29, 29.04], [3.0, 9.46, 28.84], [1.0, 3.29, 28.59], [3.0, 6.93, 29.03], [1.0, 0.99, 29.54], [1.0, 5.92, 29.75], [1.0, 0.34, 43.0], [1.0, 8.09, 43.0], [1.0, 5.53, 43.04], [1.0, 2.96, 42.97], [3.0, 4.24, 42.34], [3.0, 1.66, 42.43], [3.0, 9.38, 42.35], [3.0, 6.82, 42.35], [1.0, 4.24, 40.8], [1.0, 1.66, 40.8], [1.0, 9.39, 40.83], [1.0, 6.81, 40.79], [3.0, 8.1, 40.08], [3.0, 5.53, 40.08], [3.0, 2.93, 40.1], [3.0, 0.37, 40.1], [1.0, 8.1, 38.59], [1.0, 5.52, 38.58], [1.0, 2.93, 38.59], [1.0, 0.35, 38.6], [3.0, 1.64, 37.87], [3.0, 9.39, 37.85], [3.0, 6.8, 37.86], [3.0, 4.21, 37.85], [1.0, 1.67, 36.36], [1.0, 9.41, 36.36], [1.0, 6.82, 36.36], [1.0, 4.25, 36.35], [3.0, 5.53, 35.64], [3.0, 2.95, 35.58], [3.0, 0.35, 35.59], [3.0, 8.13, 35.59], [1.0, 5.52, 34.15], [1.0, 2.97, 34.08], [1.0, 0.37, 34.09], [1.0, 8.16, 34.12], [3.0, 9.39, 33.26], [3.0, 6.83, 33.41], [3.0, 4.24, 33.37], [3.0, 1.65, 33.34], [1.0, 9.45, 31.76], [1.0, 6.92, 31.99], [1.0, 4.31, 31.84], [1.0, 1.7, 31.87], [3.0, 2.96, 31.16], [3.0, 0.4, 31.03], [3.0, 8.13, 31.01], [3.0, 5.58, 31.19]], "largest_force_eV_per_A": 0.059}, "notes_on_the_results": {"warnings": ["The Fermi level has reached r²SCAN's own valence band, whose carriers hold it back, so the barriers are less sure. The edges are read just behind the relaxed atoms."]}, "run_times": ["structure search with the learned potential PET-MAD and D3 (98 atoms): 255 s on 16 vCPUs (AMD EPYC).", "r²SCAN+rVV10 potentials and edges of a bulk crystal in our DFT code (20 atoms): 8 s on 16 vCPUs (AMD EPYC).", "HSE06 band edges of a bulk crystal in our DFT code (20 atoms): 9 s on 60 vCPUs (AMD EPYC).", "r²SCAN+rVV10 relaxation of a slab in our DFT code, 7 runs (48 to 98 atoms): 55 to 440 s each on 16 vCPUs (Intel Xeon).", "r²SCAN+rVV10 single point of a slab in our DFT code, 7 runs (48 to 98 atoms): 78 to 868 s each on 16 vCPUs (Intel Xeon)."]}